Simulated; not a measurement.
{"material": "P-3m1 HfS₂(0001) on P-6m2 InSe(0001)", "family": "junctions of semiconductors and insulators", "design": {"substrate": "InSe P-6m2", "film": "HfS2", "fit": 1}, "method": "One abrupt interface between two stoichiometric slabs in vacuum, at 0 K, with the film strained to the substrate. Indices are on the axes of each space group's standard setting. Each crystal was relaxed beforehand in r²SCAN+rVV10 in VASP. The learned potential PET-MAD ranked its faces and endings, and with D3 chose the arrangement, and but for magnetic metals and some other magnets set the film's thinning and inner displacements and each slab's far face, which DFT holds as they are. r²SCAN+rVV10 in our DFT code (PAW, 480 eV, dipole correction) relaxed up to 6 Å on each side of the interface, and the same atoms of each slab alone, for up to three pairs of endings. The values are those of the pair with the highest work of separation less the cost of its two cuts, which is the potential's less what the bare slabs gain in DFT. Band edges are those of the unstrained bulk crystals in HSE06, plus any spin–orbit shift from r²SCAN in VASP, lined up by the atoms' potentials in each slab's middle, and followed to the interface along any field there.", "check_against_measurements": {"summary": "The valence offsets were compared with published measurements on 103 pairs, whatever face was measured, and the conduction offsets on 40, many of them derived from measured gaps. They were 0.91 and 0.93 eV off (root mean square). Half of the valence offsets were within 0.38 eV, but 19 missed by over 1 eV, and the worst by 3.9 eV. Sorted afterwards, those with a face that is said to be made neutral by a partly filled plane, or with a warning of a field, did no better than predicting no change, and those with a gap of over 6 eV were about 1.2 eV off. The work and the dipole are unchecked. About a fifth of the library was added after this comparison: most of its magnets, ordered alloys and semimetals, every crystal of over 24 atoms, and those with Pr, Nd or a noble gas.", "properties": {"valence offset": {"bar": "missed, with a mean error in a change of 0.92 eV, against a bar of 0.35 and 1.76 for predicting no change", "least_change_taken_as_resolved": "0.95 eV"}, "conduction offset": {"bar": "missed, with a mean error in a change of 0.70 eV, against a bar of 0.35 and 1.42 for predicting no change", "least_change_taken_as_resolved": "0.95 eV"}}}, "warnings": ["Nothing tests how far the two crystals would react in time, or whether this interface could be grown. Other faces, endings or oxygen contents can give very different values."], "substrate": {"formula": "InSe", "space_group": "P-6m2", "lattice_lengths_A": [4.026, 4.026, 16.891], "face": "(0001)", "cells_in_the_ending": 1, "outer_planes_before_relaxing": "Se, In at 1.3 Å", "on_the_relaxed_bare_face": "each element's outermost atom lies at a depth of 0.0 Å for Se and 1.3 Å for In", "hse06_gap_eV": 1.1, "r2scan_rvv10_gap_without_spin_orbit_coupling_eV": 0.79, "spin_orbit_coupling_included": true, "bare_ionisation_energy_eV": 5.66, "bare_electron_affinity_eV": 4.56}, "film": {"formula": "HfS2", "space_group": "P-3m1", "lattice_lengths_A": [3.63, 3.63, 5.885], "face": "(0001)", "cells_in_the_ending": 1, "outer_planes_before_relaxing": "S, Hf at 1.4 Å, S at 2.9 Å", "on_the_relaxed_bare_face": "each element's outermost atom lies at a depth of 0.0 Å for S and 1.5 Å for Hf", "note": "The lattice lengths are the unstrained crystal's, and the bare levels the strained film's.", "hse06_gap_eV": 1.85, "r2scan_rvv10_gap_without_spin_orbit_coupling_eV": 1.33, "spin_orbit_coupling_included": true, "bare_ionisation_energy_eV": 6.65, "bare_electron_affinity_eV": 4.8}, "fit": "4 cells of HfS₂(0001) on 3 of InSe(0001), with [2-1-10] along [1-100], in 42.1 Å² and 96 atoms; the film is strained by −4.0% and −4.0% in the plane and +3.8% along its normal", "values": {"valence_offset_eV": -0.89, "conduction_offset_eV": -0.14, "work_of_separation_J_per_m2": 0.24, "shortest_distance_across_A": 3.52, "interface_dipole_eV": 0.1, "alignment": "between types I and II, as the two conduction edges are nearly level"}, "standard_errors": {}, "definitions": {"valence_offset_eV": "The film's valence edge less the substrate's.", "conduction_offset_eV": "The film's conduction edge less the substrate's.", "work_of_separation_J_per_m2": "The energy to part the interface into two relaxed slabs, with the film still strained.", "shortest_distance_across_A": "The shortest distance between an atom of the substrate and one of the film.", "interface_dipole_eV": "How far joining raises the film's levels against the substrate's, from where a common vacuum level puts them."}, "search": ["the learned potential PET-MAD, with D3's dispersion, relaxed 32 placings, and has a work of separation of 0.28 J/m² for this one", "InSe ends, before relaxing and in one cell of its face, in Se, In at 1.3 Å", "HfS₂ ends, before relaxing and in one cell of its face, in S, Hf at 1.4 Å, S at 2.9 Å"], "other_endings": [], "bonding": "shortest distance across 3.52 Å (S–Se, the film's atom first); contacts within 1.17 times their covalent radii and 0.7 Å of both atoms' shortest: none", "structure": {"cell_A": [[0.0, 6.973, 0.0], [-6.039, -3.487, 0.0], [0.0, 0.0, 69.12]], "symbols": "Se In In Se Se In In Se Se In In Se Se In In Se Se In In Se Se In In Se Se In In Se Se In In Se Se In In Se Se In In Se Se In In Se Se In In Se S Hf S S Hf S S Hf S S Hf S S Hf S S Hf S S Hf S S Hf S S Hf S S Hf S S Hf S S Hf S S Hf S S Hf S S Hf S S Hf S", "substrate_atoms": 48, "positions_from_the_learned_potential_A": [[-4.02, 0.01, 6.98], [-4.02, 2.33, 8.26], [-4.03, 2.32, 11.04], [-4.03, -0.0, 12.31], [-2.01, 1.16, 15.43], [-4.03, -0.0, 16.7], [-4.03, -0.0, 19.49], [-2.01, 1.16, 20.76], [-4.03, -0.0, 23.88], [-4.03, 2.32, 25.15], [-4.03, 2.32, 27.94], [-4.03, -0.0, 29.2], [-2.01, 1.16, 32.33], [-4.03, 0.0, 33.6], [-4.04, -0.01, 36.39], [-2.02, 1.15, 37.64], [-6.03, -3.48, 6.98], [-6.03, -1.16, 8.26], [0.0, 2.32, 11.04], [0.0, 0.0, 12.31], [-4.03, -2.32, 15.43], [0.0, 0.0, 16.7], [0.0, 0.0, 19.49], [-4.03, -2.32, 20.76], [0.0, 0.0, 23.88], [0.0, 2.32, 25.15], [0.0, 2.32, 27.94], [0.0, 0.0, 29.2], [-4.03, -2.32, 32.33], [-0.0, 0.0, 33.6], [-0.0, 6.97, 36.39], [-4.03, 4.65, 37.65], [-2.01, 3.49, 6.98], [-2.01, -1.16, 8.26], [-2.01, 5.81, 11.04], [-2.01, 3.49, 12.31], [0.0, 4.65, 15.43], [-2.01, 3.49, 16.7], [-2.01, 3.49, 19.49], [0.0, 4.65, 20.76], [-2.01, 3.49, 23.88], [-2.01, 5.81, 25.15], [-2.01, 5.81, 27.94], [-2.01, 3.49, 29.2], [0.0, 4.65, 32.33], [-2.01, 3.49, 33.6], [-2.02, 3.48, 36.39], [-0.01, 4.64, 37.64], [-1.01, 4.06, 62.14], [-3.02, 4.05, 60.63], [-2.01, 5.8, 59.13], [-1.0, 4.05, 56.07], [-3.02, 4.05, 54.57], [-2.01, 5.79, 53.06], [-1.0, 4.05, 49.96], [-3.02, 4.05, 48.46], [-2.01, 5.79, 46.95], [-1.01, 4.05, 43.93], [-3.01, 4.05, 42.43], [-2.01, 5.79, 40.92], [-1.01, 0.57, 62.14], [-3.02, 0.56, 60.63], [-2.01, 2.31, 59.13], [-1.0, 0.56, 56.07], [-3.02, 0.56, 54.57], [-2.01, 2.31, 53.06], [-1.0, 0.56, 49.96], [-3.02, 0.56, 48.46], [-2.01, 2.31, 46.95], [-1.0, 0.56, 43.93], [-3.01, 0.56, 42.43], [-2.01, 2.32, 40.93], [-4.03, 2.31, 62.14], [-6.04, 2.31, 60.63], [-5.03, 4.06, 59.13], [-4.02, 2.31, 56.07], [-6.03, 2.31, 54.57], [-5.03, 4.05, 53.06], [-4.02, 2.31, 49.96], [-6.03, 2.31, 48.46], [-5.03, 4.05, 46.95], [-4.02, 2.31, 43.93], [-6.03, 2.3, 42.44], [-5.04, 4.04, 40.93], [-4.03, -1.17, 62.14], [-6.04, -1.18, 60.63], [-5.03, 0.57, 59.13], [-4.02, -1.18, 56.07], [-6.03, -1.18, 54.57], [-5.03, 0.56, 53.06], [-4.02, -1.18, 49.96], [-6.03, -1.18, 48.46], [-5.03, 0.56, 46.95], [-4.02, -1.18, 43.93], [-6.03, -1.19, 42.44], [-5.02, 0.56, 40.93]], "relaxed_positions_A": [[-4.02, 0.01, 6.98], [-4.02, 2.33, 8.26], [-4.03, 2.32, 11.04], [-4.03, 0.0, 12.31], [-2.01, 1.16, 15.43], [-4.03, 0.0, 16.7], [-4.03, 0.0, 19.49], [-2.01, 1.16, 20.76], [-4.03, 0.0, 23.88], [-4.03, 2.32, 25.15], [-4.03, 2.32, 27.94], [-4.03, 0.0, 29.2], [-2.01, 1.16, 32.33], [-4.03, 0.0, 33.59], [-4.03, -0.0, 36.37], [-2.02, 1.15, 37.63], [-6.03, -3.48, 6.98], [-6.03, -1.16, 8.26], [0.0, 2.32, 11.04], [0.0, 0.0, 12.31], [-4.03, -2.32, 15.43], [0.0, 0.0, 16.7], [0.0, 0.0, 19.49], [-4.03, -2.32, 20.76], [0.0, 0.0, 23.88], [0.0, 2.32, 25.15], [0.0, 2.32, 27.94], [0.0, 0.0, 29.2], [-4.03, -2.32, 32.33], [0.0, 0.0, 33.59], [0.0, 6.97, 36.37], [-4.02, 4.65, 37.63], [-2.01, 3.49, 6.98], [-2.01, -1.16, 8.26], [-2.01, 5.81, 11.04], [-2.01, 3.49, 12.31], [0.0, 4.65, 15.43], [-2.01, 3.49, 16.7], [-2.01, 3.49, 19.49], [0.0, 4.65, 20.76], [-2.01, 3.49, 23.88], [-2.01, 5.81, 25.15], [-2.01, 5.81, 27.94], [-2.01, 3.49, 29.2], [0.0, 4.65, 32.33], [-2.01, 3.49, 33.59], [-2.02, 3.48, 36.37], [-0.01, 4.65, 37.63], [-1.0, 4.06, 62.1], [-3.02, 4.05, 60.59], [-2.01, 5.8, 59.09], [-1.0, 4.05, 56.03], [-3.01, 4.05, 54.53], [-2.01, 5.79, 53.03], [-1.0, 4.05, 49.92], [-3.01, 4.05, 48.42], [-2.01, 5.79, 46.92], [-1.0, 4.05, 43.95], [-3.01, 4.05, 42.45], [-2.01, 5.79, 40.94], [-1.0, 0.57, 62.1], [-3.02, 0.57, 60.59], [-2.01, 2.31, 59.09], [-1.0, 0.56, 56.03], [-3.01, 0.56, 54.53], [-2.01, 2.31, 53.03], [-1.0, 0.56, 49.92], [-3.01, 0.56, 48.42], [-2.01, 2.31, 46.92], [-1.0, 0.56, 43.95], [-3.01, 0.56, 42.45], [-2.0, 2.31, 40.96], [-4.02, 2.31, 62.1], [-6.03, 2.31, 60.59], [-5.03, 4.06, 59.09], [-4.02, 2.31, 56.03], [-6.03, 2.31, 54.53], [-5.03, 4.05, 53.03], [-4.02, 2.31, 49.92], [-6.03, 2.31, 48.42], [-5.03, 4.05, 46.92], [-4.02, 2.3, 43.95], [-6.03, 2.3, 42.45], [-5.03, 4.05, 40.96], [-4.02, -1.17, 62.1], [-6.03, -1.18, 60.59], [-5.03, 0.57, 59.09], [-4.02, -1.18, 56.03], [-6.03, -1.18, 54.53], [-5.03, 0.56, 53.03], [-4.02, -1.18, 49.92], [-6.03, -1.18, 48.42], [-5.03, 0.56, 46.92], [-4.02, -1.18, 43.95], [-6.03, -1.18, 42.46], [-5.02, 0.56, 40.96]], "largest_force_eV_per_A": 0.018}, "notes_on_the_results": {"warnings": ["In the slab of HfS₂, the elements' potentials have shifted from the bulk's by amounts that differ by 0.40 eV, and their mean places its edges."]}, "run_times": ["structure search with the learned potential PET-MAD and D3 (96 atoms): 105 s on 16 vCPUs (Intel Xeon).", "r²SCAN+rVV10 potentials and edges of a bulk crystal in our DFT code, 2 runs (3 to 8 atoms): 5 to 7 s each on 16 vCPUs (AMD EPYC).", "HSE06 band edges of a bulk crystal in our DFT code, 2 runs (3 to 8 atoms): 8 to 10 s each on 16 vCPUs (AMD EPYC).", "r²SCAN+rVV10 relaxation of a slab in our DFT code, 3 runs (48 to 96 atoms): 45 to 409 s each on 16 vCPUs (AMD EPYC, Intel Xeon).", "r²SCAN+rVV10 single point of a slab in our DFT code, 3 runs (48 to 96 atoms): 34 to 213 s each on 16 vCPUs (AMD EPYC)."]}